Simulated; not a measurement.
{"material": "P-62m Pd₂Si(11-21) on Pnma YScO₃(110)", "family": "metals on semiconductors and insulators", "design": {"substrate": "YScO3", "film": "Pd2Si", "fit": 1}, "method": "One abrupt interface between two stoichiometric slabs in vacuum, at 0 K, with the film strained to the substrate. Indices are on the axes of each space group's standard setting. Each crystal was relaxed beforehand in r²SCAN+rVV10 in VASP. The learned potential PET-MAD ranked its faces and endings, and with D3 chose the arrangement, and but for magnetic metals and some other magnets set the film's thinning and inner displacements and each slab's far face, which DFT holds as they are. r²SCAN+rVV10 in our DFT code (PAW, 480 eV, dipole correction) relaxed up to 6 Å on each side of the interface, and the same atoms of each slab alone, for up to three pairs of endings. The values are those of the pair with the highest work of separation less the cost of its two cuts, which is the potential's less what the bare slabs gain in DFT. Band edges are those of the unstrained bulk crystals in HSE06, plus any spin–orbit shift from r²SCAN in VASP, lined up by the atoms' potentials in each slab's middle, and followed to the interface along any field there.", "check_against_measurements": {"summary": "The barriers were compared with published measurements on 249 pairs, whatever face was measured and with a pair's two barriers related by its measured gap, and were 0.45 eV off for electrons and 0.53 for holes (root mean square), with the largest misses on wide gaps. Their differences between two substrates under one metal beat predicting none, though for electrons only narrowly without the gaps of over 5 eV, but those between two metals on one substrate didn't: they were 0.44 eV off against 0.38, though 70% of those measured at 0.2 eV or more had the right sign. The works were compared with those of 62 pairs, mostly from liquid drops on ceramics or glass and then raised by 28% (the median by which the solid metals' calculated surface energies exceed their liquids' measured surface tensions), and were 0.76 J/m² too high on average, most of all on nitrides, SiC and diamond, and their differences were worse than predicting none (1.04 against 0.54 J/m²). The dipole is unchecked. Where two metals' barriers were calculated to differ by 0.65 eV or more, the measured difference was typically a third of that, so a ranking of metals is the calculation's, and may not hold in real contacts. The 25 electron barriers that were calculated at 0.6 eV or less, with 1.5 eV or more for holes, were 0.5 eV too low on average. About a fifth of the library was added after this comparison: most of its magnets, ordered alloys and semimetals, every crystal of over 24 atoms, and those with Pr, Nd or a noble gas. Eleven electron barriers with those metals, seven of them Cr's, were then 0.77 eV off, or 0.43 without Cr on BN, which was 2.2 eV too low. Three more were stopped unfinished.", "properties": {"electron barrier": {"bar": "missed, with an error in a change of substrate of 0.63 eV, against a bar of 0.40 and 1.31 for predicting no change", "least_change_taken_as_resolved": "0.65 eV"}, "hole barrier": {"bar": "missed, with an error in a change of substrate of 0.80 eV, against a bar of 0.40 and 1.71 for predicting no change", "least_change_taken_as_resolved": "0.8 eV"}}, "failed": {"a barrier's change between two metals on one substrate": "an error of 0.44 eV, against a bar of 0.40 and 0.38 for predicting no change", "work of separation": "an error in a change of 1.04 J/m², against a bar of 0.45 and 0.54 for predicting no change"}}, "known_limit": "Against measurements of liquid metals on crystals with a gap, this method's works of separation did worse than predicting no change. They are those of ideal, clean faces, and can be many times the measured ones, above all on diamond, SiC and nitrides.", "warnings": ["Nothing tests how far the two crystals would react in time, or whether this interface could be grown. Other faces, endings or oxygen contents can give very different values."], "caution": "Some of these results are doubtful; see the notes after them.", "substrate": {"formula": "YScO3", "space_group": "Pnma", "lattice_lengths_A": [5.715, 7.888, 5.417], "face": "(110)", "cells_in_the_ending": 1, "outer_planes_before_relaxing": "Y, O₂ at 0.5 Å, O at 0.9 Å, Sc₂ at 1.5 Å (the cut goes through a plane of YO₃, and leaves it partly filled, with O₂)", "on_the_relaxed_bare_face": "each element's outermost atom lies at a depth of 0.0 Å for Y, 0.1 Å for O and 1.2 Å for Sc", "hse06_gap_eV": 6.3, "r2scan_rvv10_gap_without_spin_orbit_coupling_eV": 5.03, "spin_orbit_coupling_included": true, "bare_ionisation_energy_eV": 5.86, "bare_electron_affinity_eV": -0.44}, "film": {"formula": "Pd2Si", "space_group": "P-62m", "lattice_lengths_A": [6.466, 6.466, 3.492], "face": "(11-21)", "cells_in_the_ending": 1, "outer_planes_before_relaxing": "Pd₂Si₂, Pd₃ at 0.6 Å, PdSi at 1.2 Å, Pd₂Si₂ at 2.5 Å", "on_the_relaxed_bare_face": "each element's outermost atom lies at a depth of 0.0 Å for Pd and 0.0 Å for Si", "note": "The lattice lengths are the unstrained crystal's, and the bare levels the strained film's.", "bare_work_function_eV": 5.08}, "fit": "2 cells of Pd₂Si(11-21) on 2 of YScO₃(110), with [11-2-6] along [1-10], in 105.5 Å² and 250 atoms; the film is strained by +2.4% and −3.3% in the plane and +1.4% along its normal", "values": {"electron_barrier_eV": 3.08, "hole_barrier_eV": 3.22, "work_of_separation_J_per_m2": 1.35, "shortest_distance_across_A": 1.66, "interface_dipole_eV": 2.44}, "standard_errors": {"work_of_separation_J_per_m2": 0.02, "electron_barrier_eV": 0.27, "hole_barrier_eV": 0.27, "interface_dipole_eV": 0.59, "shortest_distance_across_A": 0.01}, "definitions": {"electron_barrier_eV": "The substrate's conduction edge less the Fermi level.", "hole_barrier_eV": "The Fermi level less the substrate's valence edge.", "work_of_separation_J_per_m2": "The energy to part the interface into two relaxed slabs, with the film still strained.", "shortest_distance_across_A": "The shortest distance between an atom of the substrate and one of the film.", "interface_dipole_eV": "How far joining raises the film's levels against the substrate's, from where a common vacuum level puts them.", "standard_errors": "Rough allowances for tied endings, a field in a slab, charge in r²SCAN's bands or a semimetal's gap on the k-mesh. They aren't statistical, and leave out the method's own error."}, "search": ["the learned potential PET-MAD, with D3's dispersion, relaxed 32 placings of 2 pairs of endings, and has a work of separation of 1.50 J/m² for this one", "YScO₃ ends, before relaxing and in one cell of its face, in Y, O₂ at 0.5 Å, O at 0.9 Å, Sc₂ at 1.5 Å (the cut goes through a plane of YO₃, and leaves it partly filled, with O₂)", "Pd₂Si ends, before relaxing and in one cell of its face, in Pd₂Si₂, Pd₃ at 0.6 Å, PdSi at 1.2 Å, Pd₂Si₂ at 2.5 Å"], "other_endings": ["in the same DFT with YScO₃ ending in O₂, YO at 0.7 Å, Sc₂ at 1.4 Å, YO at 2.1 Å (the cut goes through a plane of YO₃, and leaves it partly filled, with O₂), which ranks 0.07 J/m² behind: electron barrier 2.54 eV, hole barrier 3.77 eV, dipole +1.27 eV and work of separation 1.38 J/m², with a bare ionisation energy of 7.58 eV for YScO₃ and Si–O nearest across (its joined cell's furthest atom, of O, moved 2.68 Å; less sure, for a rearranged joined cell)", "another pair of endings ties with the first, in this ranking or in the potential's alone, so its values could have come first"], "bonding": "shortest distance across 1.66 Å (Si–O, the film's atom first); contacts within 1.17 times their covalent radii and 0.7 Å of both atoms' shortest: Si–O 1.9 per nm² at 1.66–1.68 Å, Pd–O 1.9 per nm² at 2.22–2.25 Å, Pd–Y 2.8 per nm² at 2.73–3.25 Å, Si–Y 1.9 per nm² at 2.92–3.28 Å, Pd–Sc 3.8 per nm² at 3.22–3.59 Å", "structure": {"cell_A": [[0.0, 9.741, 0.0], [-10.834, 0.0, 0.0], [0.0, 0.0, 44.8]], "symbols": "Y O O O Sc Sc O Y O O O O Y O Sc Sc O Y O O O O Y O Sc Sc O Y O O O O Y O Sc Sc O Y O O O O Y O Sc Sc O Y O O O O Y O Sc Sc O Y O O O O Y O Sc Sc O Y O O O O Y O Sc Sc O O O Y Y O O O Sc Sc O Y O O O O Y O Sc Sc O Y O O O O Y O Sc Sc O Y O O O O Y O Sc Sc O Y O O O O Y O Sc Sc O Y O O O O Y O Sc Sc O Y O O O O Y O Sc Sc O Y O O O O Y O Sc Sc O O O Y Si Pd Pd Pd Pd Pd Pd Si Si Si Pd Pd Pd Pd Pd Pd Si Si Si Pd Pd Pd Pd Pd Pd Si Si Si Pd Pd Pd Pd Pd Pd Si Si Si Pd Pd Pd Pd Pd Pd Si Si Si Pd Pd Pd Pd Pd Pd Si Si Si Pd Pd Pd Pd Pd Pd Si Si Si Pd Pd Pd Pd Pd Pd Si Si Si Pd Pd Pd Pd Pd Pd Si Si Si Pd Pd Pd Pd Pd Pd Si Si", "substrate_atoms": 160, "positions_from_the_learned_potential_A": [[-5.48, 0.51, 7.17], [-4.55, 8.28, 7.26], [-2.15, 0.29, 7.34], [-0.72, 2.63, 7.67], [-2.53, 2.09, 8.34], [-5.33, 6.87, 8.37], [-4.32, 0.92, 8.93], [-2.92, 8.78, 9.04], [-3.36, 3.75, 9.12], [-0.85, 5.41, 9.45], [-3.75, 6.72, 9.5], [-0.76, 8.28, 9.56], [-0.0, 3.35, 9.65], [-1.68, 1.37, 9.99], [-5.42, 0.3, 10.64], [-2.65, 5.18, 10.42], [-3.77, 8.97, 11.14], [-5.3, 6.92, 11.43], [-4.73, 2.08, 11.47], [-1.66, 3.74, 11.64], [-4.32, 4.94, 11.75], [-2.0, 6.6, 11.95], [-2.61, 1.74, 12.02], [-1.05, 9.48, 12.29], [-2.71, 8.38, 12.84], [-5.42, 3.51, 12.84], [-4.39, 7.31, 13.42], [-2.81, 5.32, 13.71], [-3.41, 0.43, 13.74], [-1.03, 2.05, 13.95], [-3.73, 3.3, 14.05], [-0.7, 4.92, 14.27], [-0.1, 0.02, 14.3], [-1.68, 7.78, 14.58], [-5.42, 6.71, 15.16], [-2.71, 1.84, 15.16], [-3.73, 5.63, 15.74], [-5.31, 3.65, 16.02], [-4.71, 8.49, 16.05], [-1.68, 0.37, 16.27], [-4.39, 1.62, 16.36], [-2.01, 3.24, 16.58], [-2.61, 8.09, 16.61], [-1.03, 6.11, 16.89], [-2.71, 5.03, 17.47], [-5.42, 0.16, 17.47], [-4.39, 3.95, 18.05], [-2.81, 1.97, 18.33], [-3.41, 6.82, 18.37], [-1.03, 8.44, 18.58], [-3.73, 9.68, 18.68], [-0.7, 1.56, 18.89], [-0.1, 6.41, 18.92], [-1.68, 4.43, 19.21], [-5.42, 3.35, 19.79], [-2.71, 8.22, 19.79], [-3.76, 2.27, 20.38], [-5.32, 0.27, 20.64], [-4.69, 5.11, 20.71], [-1.61, 6.8, 20.87], [-4.35, 8.02, 21.04], [-2.01, 9.66, 21.16], [-2.55, 4.83, 21.22], [-1.11, 2.84, 21.47], [-2.68, 1.67, 21.98], [-5.37, 6.53, 22.2], [-4.37, 0.66, 22.69], [-2.74, 8.36, 22.93], [-3.39, 3.33, 23.49], [-1.1, 5.05, 23.11], [-3.54, 6.27, 23.2], [-0.68, 8.02, 23.47], [-0.07, 3.03, 23.45], [-1.52, 1.14, 23.65], [-5.33, 9.52, 24.34], [-2.61, 4.99, 24.41], [-3.43, 9.14, 24.9], [-5.14, 1.59, 25.27], [-1.28, 3.58, 25.32], [-2.95, 1.57, 25.22], [-0.07, 0.51, 7.17], [-9.96, 8.28, 7.26], [-7.56, 0.29, 7.34], [-6.14, 2.63, 7.67], [-7.95, 2.09, 8.34], [-10.74, 6.87, 8.37], [-9.74, 0.92, 8.93], [-8.34, 8.78, 9.04], [-8.78, 3.75, 9.12], [-6.26, 5.41, 9.45], [-9.17, 6.72, 9.5], [-6.17, 8.28, 9.56], [-5.42, 3.35, 9.65], [-7.1, 1.37, 9.99], [-0.0, 0.3, 10.64], [-8.07, 5.18, 10.42], [-9.19, 8.97, 11.14], [-10.72, 6.92, 11.43], [-10.14, 2.08, 11.47], [-7.08, 3.74, 11.64], [-9.73, 4.94, 11.75], [-7.42, 6.6, 11.95], [-8.02, 1.74, 12.02], [-6.47, 9.48, 12.29], [-8.13, 8.38, 12.84], [0.0, 3.51, 12.84], [-9.81, 7.31, 13.42], [-8.23, 5.32, 13.71], [-8.83, 0.43, 13.74], [-6.44, 2.05, 13.95], [-9.15, 3.3, 14.05], [-6.12, 4.92, 14.27], [-5.52, 0.02, 14.3], [-7.1, 7.78, 14.58], [0.0, 6.71, 15.16], [-8.13, 1.84, 15.16], [-9.15, 5.63, 15.74], [-10.73, 3.65, 16.02], [-10.13, 8.49, 16.05], [-7.1, 0.37, 16.27], [-9.81, 1.62, 16.36], [-7.42, 3.24, 16.58], [-8.02, 8.09, 16.61], [-6.44, 6.11, 16.89], [-8.13, 5.03, 17.47], [0.0, 0.16, 17.47], [-9.81, 3.95, 18.05], [-8.23, 1.97, 18.33], [-8.83, 6.82, 18.37], [-6.44, 8.44, 18.58], [-9.15, 9.68, 18.68], [-6.12, 1.56, 18.89], [-5.52, 6.41, 18.92], [-7.1, 4.43, 19.21], [0.0, 3.35, 19.79], [-8.13, 8.22, 19.79], [-9.21, 2.23, 20.37], [-10.71, 0.23, 20.6], [-10.14, 5.12, 20.71], [-7.02, 6.8, 20.87], [-9.78, 7.99, 20.99], [-7.44, 9.64, 21.13], [-8.02, 4.83, 21.26], [-6.46, 2.71, 21.48], [-8.13, 1.67, 22.0], [-10.79, 6.56, 22.22], [-9.79, 0.56, 22.65], [-8.18, 8.39, 22.92], [-8.76, 3.47, 23.09], [-6.46, 5.03, 23.11], [-8.96, 6.3, 23.15], [-6.16, 7.9, 23.51], [-5.62, 2.97, 23.53], [-7.09, 0.87, 23.64], [-10.83, 9.71, 24.32], [-7.96, 5.03, 24.41], [-9.04, 8.87, 25.07], [-10.08, 1.75, 25.15], [-7.05, 3.5, 25.25], [-7.99, 1.56, 25.45], [-7.79, 1.24, 37.59], [-7.79, 8.61, 37.63], [-7.79, 5.81, 37.12], [-3.78, 8.04, 37.2], [-0.96, 8.04, 37.2], [-0.25, 5.28, 36.62], [-4.49, 5.29, 36.62], [-9.6, 7.45, 36.65], [-5.98, 7.44, 36.65], [-7.79, 4.11, 35.42], [-7.79, 1.66, 35.19], [-7.8, 8.53, 34.82], [-9.22, 6.03, 34.71], [-6.36, 6.04, 34.72], [-0.17, 8.17, 34.47], [-4.58, 8.17, 34.47], [-9.58, 0.53, 34.1], [-6.0, 0.52, 34.1], [-7.79, 6.73, 32.91], [-7.79, 4.22, 32.91], [-7.79, 1.4, 32.43], [-9.22, 8.64, 32.37], [-6.37, 8.64, 32.37], [-5.65, 5.86, 31.94], [-9.92, 5.86, 31.96], [-4.16, 7.97, 31.79], [-0.58, 8.03, 31.76], [-7.81, 9.44, 30.53], [-7.78, 6.96, 30.4], [-7.84, 4.14, 30.05], [-3.79, 6.52, 29.91], [-0.95, 6.5, 29.96], [-5.61, 8.65, 29.68], [-10.0, 8.62, 29.67], [-9.59, 5.87, 29.27], [-6.0, 5.86, 29.2], [-2.27, 7.32, 27.95], [-7.81, 9.63, 28.0], [-7.98, 6.78, 27.51], [-9.27, 4.27, 27.47], [-6.49, 4.38, 27.4], [-0.03, 6.49, 27.22], [-4.44, 6.36, 27.13], [-9.46, 8.43, 26.63], [-6.02, 8.17, 27.33], [-2.37, 6.11, 37.59], [-2.37, 3.74, 37.63], [-2.37, 0.94, 37.12], [-9.2, 3.17, 37.2], [-6.38, 3.17, 37.2], [-5.67, 0.41, 36.62], [-9.91, 0.42, 36.62], [-4.18, 2.58, 36.65], [-0.57, 2.57, 36.65], [-2.37, 8.98, 35.42], [-2.37, 6.53, 35.19], [-2.38, 3.66, 34.82], [-3.8, 1.16, 34.71], [-0.94, 1.17, 34.72], [-5.58, 3.3, 34.47], [-9.99, 3.3, 34.47], [-4.16, 5.4, 34.1], [-0.58, 5.39, 34.1], [-2.38, 1.86, 32.91], [-2.37, 9.09, 32.91], [-2.37, 6.27, 32.43], [-3.8, 3.77, 32.37], [-0.95, 3.77, 32.37], [-0.2, 1.0, 32.01], [-4.53, 0.97, 31.99], [-9.58, 3.17, 31.77], [-6.0, 3.15, 31.8], [-2.37, 4.58, 30.53], [-2.37, 2.06, 30.56], [-2.31, 8.98, 29.98], [-9.24, 1.6, 29.99], [-6.37, 1.62, 30.01], [-0.18, 3.76, 29.68], [-4.54, 3.79, 29.64], [-4.14, 0.9, 29.39], [-0.62, 0.91, 29.34], [-7.82, 2.46, 28.25], [-2.26, 4.89, 28.05], [-2.37, 2.04, 27.88], [-3.81, 9.13, 27.49], [-0.85, 9.14, 27.38], [-5.39, 1.74, 27.47], [-10.29, 1.72, 27.39], [-4.18, 3.86, 27.21], [-0.64, 3.73, 26.84]], "relaxed_positions_A": [[-5.48, 0.51, 7.17], [-4.55, 8.28, 7.26], [-2.15, 0.29, 7.34], [-0.72, 2.63, 7.67], [-2.53, 2.09, 8.34], [-5.33, 6.87, 8.37], [-4.32, 0.92, 8.93], [-2.92, 8.78, 9.04], [-3.36, 3.75, 9.12], [-0.85, 5.41, 9.45], [-3.75, 6.72, 9.5], [-0.76, 8.28, 9.56], [-0.0, 3.35, 9.65], [-1.68, 1.37, 9.99], [-5.42, 0.3, 10.64], [-2.65, 5.18, 10.42], [-3.77, 8.97, 11.14], [-5.3, 6.92, 11.43], [-4.73, 2.08, 11.47], [-1.66, 3.74, 11.64], [-4.32, 4.94, 11.75], [-2.0, 6.6, 11.95], [-2.61, 1.74, 12.02], [-1.05, 9.48, 12.29], [-2.71, 8.38, 12.84], [-5.42, 3.51, 12.84], [-4.39, 7.31, 13.42], [-2.81, 5.32, 13.71], [-3.41, 0.43, 13.74], [-1.03, 2.05, 13.95], [-3.73, 3.3, 14.05], [-0.7, 4.92, 14.27], [-0.1, 0.02, 14.3], [-1.68, 7.78, 14.58], [-5.42, 6.71, 15.16], [-2.71, 1.84, 15.16], [-3.73, 5.63, 15.74], [-5.31, 3.65, 16.02], [-4.71, 8.49, 16.05], [-1.68, 0.37, 16.27], [-4.39, 1.62, 16.36], [-2.01, 3.24, 16.58], [-2.61, 8.09, 16.61], [-1.03, 6.11, 16.89], [-2.71, 5.03, 17.47], [-5.42, 0.16, 17.47], [-4.39, 3.95, 18.05], [-2.81, 1.97, 18.33], [-3.41, 6.82, 18.37], [-1.03, 8.44, 18.58], [-3.73, 9.68, 18.68], [-0.7, 1.56, 18.89], [-0.1, 6.41, 18.92], [-1.68, 4.43, 19.21], [-5.42, 3.35, 19.79], [-2.71, 8.22, 19.79], [-3.75, 2.28, 20.38], [-5.33, 0.27, 20.64], [-4.69, 5.11, 20.71], [-1.62, 6.8, 20.88], [-4.35, 8.02, 21.03], [-2.01, 9.67, 21.16], [-2.56, 4.82, 21.24], [-1.1, 2.82, 21.48], [-2.69, 1.67, 21.99], [-5.37, 6.53, 22.2], [-4.38, 0.67, 22.68], [-2.73, 8.35, 22.93], [-3.38, 3.34, 23.46], [-1.08, 5.03, 23.12], [-3.52, 6.25, 23.17], [-0.66, 8.03, 23.44], [-0.07, 3.0, 23.46], [-1.53, 1.13, 23.67], [-5.34, 9.52, 24.32], [-2.59, 4.98, 24.4], [-3.45, 9.14, 24.88], [-5.13, 1.59, 25.27], [-1.29, 3.56, 25.35], [-2.95, 1.54, 25.25], [-0.07, 0.51, 7.17], [-9.96, 8.28, 7.26], [-7.56, 0.29, 7.34], [-6.14, 2.63, 7.67], [-7.95, 2.09, 8.34], [-10.74, 6.87, 8.37], [-9.74, 0.92, 8.93], [-8.34, 8.78, 9.04], [-8.78, 3.75, 9.12], [-6.26, 5.41, 9.45], [-9.17, 6.72, 9.5], [-6.17, 8.28, 9.56], [-5.42, 3.35, 9.65], [-7.1, 1.37, 9.99], [-0.0, 0.3, 10.64], [-8.07, 5.18, 10.42], [-9.19, 8.97, 11.14], [-10.72, 6.92, 11.43], [-10.14, 2.08, 11.47], [-7.08, 3.74, 11.64], [-9.73, 4.94, 11.75], [-7.42, 6.6, 11.95], [-8.02, 1.74, 12.02], [-6.47, 9.48, 12.29], [-8.13, 8.38, 12.84], [0.0, 3.51, 12.84], [-9.81, 7.31, 13.42], [-8.23, 5.32, 13.71], [-8.83, 0.43, 13.74], [-6.44, 2.05, 13.95], [-9.15, 3.3, 14.05], [-6.12, 4.92, 14.27], [-5.52, 0.02, 14.3], [-7.1, 7.78, 14.58], [0.0, 6.71, 15.16], [-8.13, 1.84, 15.16], [-9.15, 5.63, 15.74], [-10.73, 3.65, 16.02], [-10.13, 8.49, 16.05], [-7.1, 0.37, 16.27], [-9.81, 1.62, 16.36], [-7.42, 3.24, 16.58], [-8.02, 8.09, 16.61], [-6.44, 6.11, 16.89], [-8.13, 5.03, 17.47], [0.0, 0.16, 17.47], [-9.81, 3.95, 18.05], [-8.23, 1.97, 18.33], [-8.83, 6.82, 18.37], [-6.44, 8.44, 18.58], [-9.15, 9.68, 18.68], [-6.12, 1.56, 18.89], [-5.52, 6.41, 18.92], [-7.1, 4.43, 19.21], [0.0, 3.35, 19.79], [-8.13, 8.22, 19.79], [-9.2, 2.24, 20.36], [-10.71, 0.24, 20.61], [-10.14, 5.12, 20.7], [-7.01, 6.8, 20.87], [-9.78, 7.98, 20.99], [-7.45, 9.65, 21.13], [-8.02, 4.82, 21.26], [-6.46, 2.71, 21.48], [-8.14, 1.68, 22.01], [-10.78, 6.54, 22.22], [-9.8, 0.58, 22.66], [-8.19, 8.4, 22.91], [-8.77, 3.48, 23.07], [-6.45, 5.02, 23.1], [-8.94, 6.3, 23.12], [-6.15, 7.92, 23.48], [-5.62, 2.97, 23.53], [-7.09, 0.86, 23.64], [-10.83, 9.69, 24.35], [-7.97, 5.02, 24.39], [-9.03, 8.85, 25.07], [-10.05, 1.73, 25.15], [-7.07, 3.48, 25.21], [-7.97, 1.54, 25.48], [-7.78, 1.24, 37.6], [-7.78, 8.61, 37.65], [-7.78, 5.81, 37.14], [-3.78, 8.04, 37.22], [-0.95, 8.04, 37.22], [-0.25, 5.28, 36.64], [-4.48, 5.29, 36.64], [-9.59, 7.45, 36.66], [-5.98, 7.44, 36.67], [-7.78, 4.11, 35.44], [-7.78, 1.66, 35.2], [-7.79, 8.53, 34.83], [-9.21, 6.04, 34.73], [-6.35, 6.04, 34.73], [-0.16, 8.17, 34.49], [-4.57, 8.17, 34.49], [-9.57, 0.53, 34.12], [-5.99, 0.52, 34.12], [-7.78, 6.73, 32.93], [-7.78, 4.22, 32.92], [-7.78, 1.4, 32.45], [-9.21, 8.65, 32.38], [-6.36, 8.64, 32.38], [-5.66, 5.85, 31.94], [-9.92, 5.88, 31.96], [-4.15, 7.97, 31.81], [-0.59, 8.02, 31.77], [-7.8, 9.43, 30.56], [-7.77, 6.96, 30.39], [-7.84, 4.13, 30.04], [-3.81, 6.49, 29.93], [-0.96, 6.49, 29.95], [-5.58, 8.66, 29.69], [-10.03, 8.63, 29.74], [-9.6, 5.87, 29.27], [-6.01, 5.84, 29.17], [-2.26, 7.28, 27.92], [-7.81, 9.56, 28.03], [-7.97, 6.73, 27.49], [-9.27, 4.26, 27.5], [-6.51, 4.34, 27.39], [-0.05, 6.44, 27.2], [-4.44, 6.31, 27.17], [-9.47, 8.37, 26.62], [-6.03, 8.1, 27.34], [-2.36, 6.11, 37.6], [-2.37, 3.74, 37.65], [-2.37, 0.94, 37.14], [-9.19, 3.17, 37.22], [-6.37, 3.17, 37.22], [-5.66, 0.41, 36.64], [-9.9, 0.42, 36.64], [-4.17, 2.58, 36.66], [-0.56, 2.57, 36.67], [-2.37, 8.98, 35.44], [-2.36, 6.53, 35.2], [-2.37, 3.66, 34.83], [-3.8, 1.16, 34.73], [-0.94, 1.17, 34.73], [-5.58, 3.3, 34.49], [-9.99, 3.3, 34.49], [-4.15, 5.4, 34.12], [-0.58, 5.4, 34.12], [-2.37, 1.86, 32.93], [-2.36, 9.09, 32.92], [-2.36, 6.27, 32.45], [-3.79, 3.77, 32.38], [-0.95, 3.77, 32.38], [-0.17, 1.04, 32.05], [-4.52, 0.99, 32.0], [-9.57, 3.18, 31.77], [-6.0, 3.15, 31.82], [-2.36, 4.57, 30.56], [-2.36, 2.07, 30.57], [-2.31, 8.97, 29.97], [-9.21, 1.58, 29.99], [-6.36, 1.61, 30.01], [-0.16, 3.74, 29.7], [-4.55, 3.78, 29.67], [-4.11, 0.89, 29.39], [-0.59, 0.88, 29.36], [-7.81, 2.43, 28.25], [-2.28, 4.81, 28.1], [-2.33, 1.92, 27.88], [-3.82, 9.08, 27.48], [-0.82, 9.1, 27.41], [-5.37, 1.72, 27.47], [-10.28, 1.69, 27.39], [-4.2, 3.82, 27.25], [-0.64, 3.69, 26.87]], "largest_force_eV_per_A": 0.013}, "notes_on_the_results": {"warnings": ["YScO₃'s bare levels, and so the dipole, are those of its partly filled plane, and may be far from a real surface's. So may the line-up, where the crystals hardly bond."]}, "run_times": ["structure search with the learned potential PET-MAD and D3 (250 atoms): 594 s on 16 vCPUs (AMD EPYC).", "r²SCAN+rVV10 potentials and edges of a bulk crystal in our DFT code (20 atoms): 13 s on 16 vCPUs (AMD EPYC).", "HSE06 band edges of a bulk crystal in our DFT code (20 atoms): 14 s on 60 vCPUs (AMD EPYC).", "r²SCAN+rVV10 relaxation of a slab in our DFT code, 5 runs (90 to 250 atoms): 150 to 3,885 s each on 16 vCPUs (Intel Xeon).", "r²SCAN+rVV10 single point of a slab in our DFT code, 2 runs (250 atoms): 603 to 605 s each on 60 vCPUs (AMD EPYC, Intel Xeon).", "r²SCAN+rVV10 single point of a slab in our DFT code, 3 runs (90 to 160 atoms): 160 to 340 s each on 16 vCPUs (Intel Xeon)."]}